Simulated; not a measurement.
{"material": "Pm-3m YbPd(111) on P-3m1 Ge₂Sb₂Te₅(0001)", "family": "metals on semiconductors and insulators", "design": {"substrate": "Ge2Sb2Te5", "film": "YbPd", "fit": 1}, "method": "One abrupt interface between two stoichiometric slabs in vacuum, at 0 K, with the film strained to the substrate. Indices are on the axes of each space group's standard setting. Each crystal was relaxed beforehand in r²SCAN+rVV10 in VASP. The learned potential PET-MAD ranked its faces and endings, and with D3 chose the arrangement, and but for magnetic metals and some other magnets set the film's thinning and inner displacements and each slab's far face, which DFT holds as they are. r²SCAN+rVV10 in our DFT code (PAW, 480 eV, dipole correction) relaxed up to 6 Å on each side of the interface, and the same atoms of each slab alone, for up to three pairs of endings. The values are those of the pair with the highest work of separation less the cost of its two cuts, which is the potential's less what the bare slabs gain in DFT. Band edges are those of the unstrained bulk crystals in HSE06, plus any spin–orbit shift from r²SCAN in VASP, lined up by the atoms' potentials in each slab's middle, and followed to the interface along any field there.", "check_against_measurements": {"summary": "The barriers were compared with published measurements on 249 pairs, whatever face was measured and with a pair's two barriers related by its measured gap, and were 0.45 eV off for electrons and 0.53 for holes (root mean square), with the largest misses on wide gaps. Their differences between two substrates under one metal beat predicting none, though for electrons only narrowly without the gaps of over 5 eV, but those between two metals on one substrate didn't: they were 0.44 eV off against 0.38, though 70% of those measured at 0.2 eV or more had the right sign. The works were compared with those of 62 pairs, mostly from liquid drops on ceramics or glass and then raised by 28% (the median by which the solid metals' calculated surface energies exceed their liquids' measured surface tensions), and were 0.76 J/m² too high on average, most of all on nitrides, SiC and diamond, and their differences were worse than predicting none (1.04 against 0.54 J/m²). The dipole is unchecked. Where two metals' barriers were calculated to differ by 0.65 eV or more, the measured difference was typically a third of that, so a ranking of metals is the calculation's, and may not hold in real contacts. The 25 electron barriers that were calculated at 0.6 eV or less, with 1.5 eV or more for holes, were 0.5 eV too low on average. About a fifth of the library was added after this comparison: most of its magnets, ordered alloys and semimetals, every crystal of over 24 atoms, and those with Pr, Nd or a noble gas. Eleven electron barriers with those metals, seven of them Cr's, were then 0.77 eV off, or 0.43 without Cr on BN, which was 2.2 eV too low. Three more were stopped unfinished.", "properties": {"electron barrier": {"bar": "missed, with an error in a change of substrate of 0.63 eV, against a bar of 0.40 and 1.31 for predicting no change", "least_change_taken_as_resolved": "0.65 eV"}, "hole barrier": {"bar": "missed, with an error in a change of substrate of 0.80 eV, against a bar of 0.40 and 1.71 for predicting no change", "least_change_taken_as_resolved": "0.8 eV"}}, "failed": {"a barrier's change between two metals on one substrate": "an error of 0.44 eV, against a bar of 0.40 and 0.38 for predicting no change", "work of separation": "an error in a change of 1.04 J/m², against a bar of 0.45 and 0.54 for predicting no change"}}, "warnings": ["Spin–orbit coupling may close or invert Ge₂Sb₂Te₅'s gap, which these edges don't allow for, so they may be out by a few tenths of an eV.", "Ge₂Sb₂Te₅ is a small ordered cell, which stands for a crystal whose mixed atoms are usually disordered. Its gap and band edges may differ from a random one's by a few tenths of an eV.", "Nothing tests how far the two crystals would react in time, or whether this interface could be grown. Other faces, endings or oxygen contents can give very different values."], "caution": "Some of these results are doubtful; see the notes after them.", "substrate": {"formula": "Ge2Sb2Te5", "space_group": "P-3m1", "lattice_lengths_A": [4.243, 4.243, 17.33], "face": "(0001)", "cells_in_the_ending": 1, "outer_planes_before_relaxing": "Te, Sb at 1.7 Å", "on_the_relaxed_bare_face": "each element's outermost atom lies at a depth of 0.0 Å for Te, 1.7 Å for Sb and 5.4 Å for Ge", "hse06_gap_eV": 0.33, "r2scan_rvv10_gap_without_spin_orbit_coupling_eV": 0.37, "spin_orbit_coupling_included": true, "bare_ionisation_energy_eV": 4.68, "bare_electron_affinity_eV": 4.35}, "film": {"formula": "YbPd", "space_group": "Pm-3m", "lattice_lengths_A": [3.39, 3.39, 3.39], "face": "(111)", "cells_in_the_ending": 1, "outer_planes_before_relaxing": "Yb, Pd at 1.0 Å, Yb at 2.0 Å, Pd at 2.9 Å", "on_the_relaxed_bare_face": "each element's outermost atom lies at a depth of 0.0 Å for Yb and 1.1 Å for Pd", "note": "The lattice lengths are the unstrained crystal's, and the bare levels the strained film's.", "bare_work_function_eV": 2.74}, "fit": "3 cells of YbPd(111) on 4 of Ge₂Sb₂Te₅(0001), with [11-2] along [11-20], in 62.4 Å² and 108 atoms; the film is strained by +2.2% and +2.2% in the plane and −1.8% along its normal", "values": {"electron_barrier_eV": 0.13, "hole_barrier_eV": 0.2, "work_of_separation_J_per_m2": 1.66, "shortest_distance_across_A": 2.64, "interface_dipole_eV": -1.75}, "standard_errors": {}, "definitions": {"electron_barrier_eV": "The substrate's conduction edge less the Fermi level.", "hole_barrier_eV": "The Fermi level less the substrate's valence edge.", "work_of_separation_J_per_m2": "The energy to part the interface into two relaxed slabs, with the film still strained.", "shortest_distance_across_A": "The shortest distance between an atom of the substrate and one of the film.", "interface_dipole_eV": "How far joining raises the film's levels against the substrate's, from where a common vacuum level puts them."}, "search": ["the learned potential PET-MAD, with D3's dispersion, relaxed 32 placings of 2 pairs of endings, and has a work of separation of 1.72 J/m² for this one", "Ge₂Sb₂Te₅ ends, before relaxing and in one cell of its face, in Te, Sb at 1.7 Å", "YbPd ends, before relaxing and in one cell of its face, in Yb, Pd at 1.0 Å, Yb at 2.0 Å, Pd at 2.9 Å", "the potential has no spin, and was given Ca in place of Yb"], "other_endings": ["in the same DFT with YbPd ending in Pd, Yb at 1.0 Å, Pd at 2.0 Å, Yb at 2.9 Å, which ranks 0.17 J/m² behind: electron barrier 0.35 eV, hole barrier −0.02 eV, dipole −0.82 eV and work of separation 1.47 J/m², with a bare work function of 3.88 eV for YbPd and Pd–Te nearest across (its joined cell's furthest atom, of Sb, moved 1.67 Å; less sure, for charge in r²SCAN's own bands, a negative barrier, a rearranged joined cell and the start of a reaction or of mixing)"], "bonding": "shortest distance across 2.64 Å (Pd–Te, the film's atom first); contacts within 1.17 times their covalent radii and 0.7 Å of both atoms' shortest: Pd–Te 4.8 per nm² at 2.64–2.67 Å, Yb–Te 22.4 per nm² at 2.93–3.27 Å, Yb–Sb 3.2 per nm² at 3.24–3.38 Å", "structure": {"cell_A": [[8.487, 0.0, 0.0], [-4.243, 7.35, 0.0], [0.0, 0.0, 60.48]], "symbols": "Te Sb Te Ge Te Ge Te Sb Te Te Sb Te Ge Te Ge Te Sb Te Te Sb Te Ge Te Ge Te Sb Te Te Sb Te Ge Te Ge Te Sb Te Te Sb Te Ge Te Ge Te Sb Te Te Sb Te Ge Te Ge Te Sb Te Te Sb Te Ge Te Ge Te Sb Te Te Sb Te Ge Te Ge Te Sb Te Pd Yb Pd Yb Pd Yb Pd Yb Pd Yb Pd Yb Pd Yb Pd Yb Pd Yb Pd Yb Pd Yb Pd Yb Pd Yb Pd Yb Pd Yb Pd Yb Pd Yb Pd Yb", "substrate_atoms": 72, "positions_from_the_learned_potential_A": [[2.12, 1.23, 7.74], [0.01, 0.0, 9.44], [0.0, 2.45, 11.46], [2.12, 1.22, 13.12], [0.0, 0.0, 14.84], [0.0, 2.45, 16.56], [2.12, 1.22, 18.22], [0.0, 0.0, 20.24], [0.0, 2.45, 21.95], [2.12, 1.22, 25.06], [0.0, 0.0, 26.76], [0.0, 2.45, 28.79], [2.12, 1.22, 30.45], [0.0, 0.0, 32.17], [0.0, 2.45, 33.89], [2.07, 1.32, 35.51], [-0.13, 0.78, 37.8], [0.15, 3.61, 40.75], [0.0, 4.9, 7.74], [-2.12, 3.68, 9.44], [-2.12, 6.13, 11.46], [0.0, 4.9, 13.12], [-2.12, 3.67, 14.84], [-2.12, 6.12, 16.56], [0.0, 4.9, 18.22], [-2.12, 3.67, 20.24], [-2.12, 6.12, 21.95], [0.0, 4.9, 25.06], [-2.12, 3.67, 26.76], [-2.12, 6.12, 28.79], [0.0, 4.9, 30.45], [-2.12, 3.67, 32.17], [-2.12, 6.12, 33.89], [0.05, 4.87, 35.71], [-2.77, 5.8, 38.36], [-3.25, 6.64, 41.4], [6.37, 1.23, 7.74], [4.25, 0.0, 9.44], [4.25, 2.45, 11.46], [6.36, 1.22, 13.12], [4.24, 0.0, 14.84], [4.24, 2.45, 16.56], [6.36, 1.22, 18.22], [4.24, 0.0, 20.24], [4.24, 2.45, 21.95], [6.36, 1.22, 25.06], [4.24, 0.0, 26.76], [4.24, 2.45, 28.79], [6.36, 1.22, 30.45], [4.24, 0.0, 32.17], [4.24, 2.45, 33.89], [6.42, 1.21, 35.49], [-0.42, 7.26, 37.45], [4.25, 2.15, 40.6], [4.25, 4.9, 7.74], [2.13, 3.68, 9.44], [2.12, 6.13, 11.46], [4.24, 4.9, 13.12], [2.12, 3.67, 14.84], [2.12, 6.12, 16.56], [4.24, 4.9, 18.22], [2.12, 3.67, 20.24], [2.12, 6.12, 21.95], [4.24, 4.9, 25.06], [2.12, 3.67, 26.76], [2.12, 6.12, 28.79], [4.24, 4.9, 30.45], [2.12, 3.67, 32.17], [2.12, 6.12, 33.89], [4.24, 4.83, 35.57], [2.22, 3.75, 37.36], [2.18, 6.3, 39.04], [1.38, 1.88, 52.74], [-0.03, 4.33, 52.41], [2.79, 4.33, 51.29], [1.38, 1.88, 50.1], [-0.03, 4.32, 49.22], [2.8, 4.33, 48.21], [1.47, 1.79, 46.99], [0.05, 4.15, 46.18], [2.84, 4.34, 44.9], [1.69, 1.59, 43.66], [0.46, 4.18, 43.32], [2.93, 4.57, 41.68], [5.63, 4.33, 52.74], [4.21, 6.78, 52.41], [-1.45, 6.78, 51.29], [5.62, 4.33, 50.1], [4.21, 6.77, 49.22], [-1.44, 6.78, 48.21], [5.7, 4.42, 47.01], [4.11, 6.79, 46.27], [-1.53, 6.78, 45.47], [-2.5, 4.56, 43.76], [3.75, 6.79, 43.59], [-0.39, 6.54, 40.74], [1.38, 6.78, 52.74], [4.21, 1.88, 52.41], [7.03, 1.88, 51.29], [1.38, 6.78, 50.1], [4.21, 1.88, 49.22], [7.04, 1.88, 48.21], [1.28, 6.77, 47.19], [4.29, 2.05, 46.16], [7.07, 1.85, 44.85], [1.06, 6.8, 44.27], [4.66, 2.08, 43.24], [7.03, 1.27, 41.42]], "relaxed_positions_A": [[2.12, 1.23, 7.74], [0.01, 0.0, 9.44], [0.0, 2.45, 11.46], [2.12, 1.22, 13.12], [0.0, 0.0, 14.84], [0.0, 2.45, 16.56], [2.12, 1.22, 18.22], [0.0, 0.0, 20.24], [0.0, 2.45, 21.95], [2.12, 1.22, 25.06], [0.0, 0.0, 26.76], [0.0, 2.45, 28.79], [2.12, 1.22, 30.45], [0.0, 0.0, 32.17], [0.0, 2.45, 33.89], [2.03, 1.25, 35.46], [-0.01, 0.68, 37.9], [0.16, 3.5, 40.77], [0.0, 4.9, 7.74], [-2.12, 3.68, 9.44], [-2.12, 6.13, 11.46], [0.0, 4.9, 13.12], [-2.12, 3.67, 14.84], [-2.12, 6.12, 16.56], [0.0, 4.9, 18.22], [-2.12, 3.67, 20.24], [-2.12, 6.12, 21.95], [0.0, 4.9, 25.06], [-2.12, 3.67, 26.76], [-2.12, 6.12, 28.79], [0.0, 4.9, 30.45], [-2.12, 3.67, 32.17], [-2.12, 6.12, 33.89], [0.03, 4.85, 35.64], [-2.5, 5.76, 38.44], [-3.24, 6.62, 41.48], [6.37, 1.23, 7.74], [4.25, 0.0, 9.44], [4.25, 2.45, 11.46], [6.36, 1.22, 13.12], [4.24, 0.0, 14.84], [4.24, 2.45, 16.56], [6.36, 1.22, 18.22], [4.24, 0.0, 20.24], [4.24, 2.45, 21.95], [6.36, 1.22, 25.06], [4.24, 0.0, 26.76], [4.24, 2.45, 28.79], [6.36, 1.22, 30.45], [4.24, 0.0, 32.17], [4.24, 2.45, 33.89], [6.43, 1.22, 35.48], [-0.36, 7.33, 37.52], [4.15, 2.11, 40.65], [4.25, 4.9, 7.74], [2.13, 3.68, 9.44], [2.12, 6.13, 11.46], [4.24, 4.9, 13.12], [2.12, 3.67, 14.84], [2.12, 6.12, 16.56], [4.24, 4.9, 18.22], [2.12, 3.67, 20.24], [2.12, 6.12, 21.95], [4.24, 4.9, 25.06], [2.12, 3.67, 26.76], [2.12, 6.12, 28.79], [4.24, 4.9, 30.45], [2.12, 3.67, 32.17], [2.12, 6.12, 33.89], [4.24, 4.84, 35.53], [2.21, 3.69, 37.16], [2.25, 6.31, 39.19], [1.41, 1.91, 52.63], [-0.0, 4.36, 52.3], [2.82, 4.36, 51.18], [1.41, 1.91, 49.99], [-0.0, 4.36, 49.11], [2.83, 4.36, 48.1], [1.47, 1.8, 46.91], [0.05, 4.18, 46.14], [2.84, 4.33, 44.89], [1.64, 1.62, 43.67], [0.42, 4.22, 43.32], [2.89, 4.59, 41.75], [5.66, 4.36, 52.63], [4.24, 6.81, 52.3], [-1.42, 6.81, 51.18], [5.65, 4.36, 49.99], [4.24, 6.81, 49.11], [-1.42, 6.81, 48.1], [5.7, 4.42, 46.93], [4.12, 6.8, 46.24], [-1.58, 6.81, 45.36], [-2.54, 4.55, 43.81], [3.71, 6.8, 43.62], [-0.37, 6.47, 40.79], [1.41, 6.81, 52.63], [4.24, 1.91, 52.3], [7.06, 1.91, 51.18], [1.41, 6.81, 49.99], [4.24, 1.91, 49.11], [7.07, 1.91, 48.1], [1.31, 6.79, 47.12], [4.28, 2.05, 46.12], [7.07, 1.88, 44.87], [1.02, 6.82, 44.24], [4.65, 2.1, 43.28], [6.96, 1.21, 41.48]], "largest_force_eV_per_A": 0.058}, "notes_on_the_results": {"known_limit": "Against measurements of liquid metals on crystals with a gap, this method's works of separation did worse than predicting no change. They are those of ideal, clean faces, and can be many times the measured ones, above all on diamond, SiC and nitrides. ", "warnings": ["The joined cell has rearranged, moving an atom of Te in Ge₂Sb₂Te₅ by 2.5 Å and an atom of Yb in YbPd by 1.8 Å, and another search could end elsewhere.", "The crystals have begun to react or mix, and the values include that. These atoms have lost at least half of their shortest bonds to their own crystal, and are bonded to the other: 3 Te of Ge₂Sb₂Te₅ (from Sb to Pd) and 1 Yb of YbPd (from Pd to Te).", "In the joined cell, through much of the slab of YbPd, some distances between neighbours have changed by about 0.4 Å beyond any strain, so it may no longer have the structure that is named."]}, "run_times": ["structure search with the learned potential PET-MAD and D3 (108 atoms): 141 s on 16 vCPUs (AMD EPYC).", "r²SCAN+rVV10 potentials and edges of a bulk crystal in our DFT code (9 atoms): 9 s on 16 vCPUs (AMD EPYC).", "HSE06 band edges of a bulk crystal in our DFT code (9 atoms): 17 s on 16 vCPUs (AMD EPYC).", "r²SCAN+rVV10 relaxation of a slab in our DFT code, 4 runs (36 to 108 atoms): 261 to 3,529 s each on 16 vCPUs (AMD EPYC, Intel Xeon).", "r²SCAN+rVV10 single point of a slab in our DFT code, 2 runs (108 atoms): 1,367 to 1,464 s each on 60 vCPUs (Intel Xeon).", "r²SCAN+rVV10 relaxation of a slab in our DFT code (72 atoms): 90 s on 16 vCPUs (Intel Xeon).", "r²SCAN+rVV10 single point of a slab in our DFT code (72 atoms): 85 s on 16 vCPUs (AMD EPYC).", "r²SCAN+rVV10 single point of a slab in our DFT code, 2 runs (36 atoms): 254 to 1,158 s each on 16 vCPUs (Intel Xeon)."]}